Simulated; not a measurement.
{"material": "amorphous Si₆₉Ta₃₁ oxynitride with 6% N", "family": "silicate, aluminate and oxynitride glasses", "design": {"Al": 0, "Mg": 0, "Sr": 0, "La": 0, "Y": 0, "Sc": 0, "Ta": 31, "Ti": 0, "nitrogen": 6}, "nominal_atomic_percent": {"Si": 22.31, "Ta": 10.03, "O": 63.6, "N": 4.06}, "method": "One small cell of this glass, which a learned potential quenched from the melt. r²SCAN in the DFT code relaxed the atoms without spin, in a cell whose volume the potential had set, and HSE06 was run on the result. A gap lies between a cell's highest filled and lowest empty levels at Γ, so tail and defect states count. The formation energy is from the elements' crystals and O₂ and N₂ molecules, with no correction. The quench is many orders of magnitude faster than any real melt's, and the glass has no hydrogen or pores, so a deposited film may be denser or lighter. This composition may crystallise, unmix or lose nitrogen when it is really melted.", "check_against_measurements": "None of these values has been checked against measurements.", "atoms_in_the_cell": {"N": 3, "O": 49, "Si": 18, "Ta": 7}, "shows_crystalline_order": false, "formation_energy_ev_per_atom": -2.779, "r2scan_gap_ev": 3.92, "hse06_gap_ev": 4.94, "relaxation": {"converged": true, "steps": 8, "energy_change_ev": -0.158, "largest_force_left_ev_per_angstrom": 0.028}, "structure_from_the_learned_potential": {"cubic_cell_side_angstrom": 10.62, "positions_angstrom": {"N": [[9.179, 1.682, 9.895], [5.614, 8.555, 3.13], [8.504, 1.691, 3.134]], "O": [[5.212, 1.717, 7.472], [3.321, 6.869, 8.024], [2.2, 5.912, 10.244], [4.966, 3.66, 5.74], [8.876, 4.621, 2.845], [0.958, 7.838, 9.078], [0.287, 10.23, 9.962], [1.975, 3.407, 6.793], [7.701, 8.332, 5.707], [7.451, 1.312, 6.153], [0.448, 4.078, 3.846], [7.757, 4.547, 0.198], [2.802, 5.705, 5.767], [2.986, 4.528, 3.506], [5.074, 6.989, 5.98], [9.517, 8.103, 0.038], [6.245, 9.857, 7.179], [9.079, 10.273, 4.85], [6.954, 1.665, 0.863], [9.111, 9.558, 2.37], [1.541, 10.563, 5.473], [1.771, 3.469, 9.383], [7.405, 3.664, 8.169], [0.714, 1.428, 8.116], [6.982, 0.827, 9.024], [7.922, 3.711, 5.391], [5.886, 0.8, 3.085], [3.162, 8.484, 10.054], [4.681, 10.374, 9.353], [7.817, 7.246, 1.663], [5.449, 8.242, 0.435], [9.314, 10.37, 7.841], [10.405, 2.111, 5.314], [6.523, 3.506, 2.591], [3.427, 7.467, 2.06], [3.747, 10.202, 4.07], [2.385, 2.193, 4.523], [10.305, 4.722, 10.317], [5.504, 5.963, 1.759], [6.964, 6.051, 3.943], [1.673, 8.62, 3.66], [1.172, 8.488, 1.12], [2.919, 8.414, 5.939], [4.199, 10.214, 1.389], [1.572, 4.027, 1.361], [1.148, 6.298, 2.609], [7.757, 9.871, 0.295], [10.123, 3.698, 7.982], [0.356, 0.691, 3.289]], "Si": [[9.398, 0.213, 3.351], [2.484, 9.45, 4.781], [1.048, 1.283, 4.68], [7.754, 0.792, 10.417], [4.375, 9.382, 10.589], [1.002, 3.027, 8.008], [10.208, 0.627, 8.936], [1.3, 4.565, 10.481], [5.673, 0.358, 8.227], [0.357, 8.671, 10.352], [3.491, 6.987, 6.421], [5.039, 7.489, 1.839], [8.471, 8.644, 1.153], [1.861, 7.713, 2.344], [1.522, 4.73, 2.824], [6.921, 1.941, 2.465], [4.876, 10.145, 2.901], [2.451, 7.233, 9.325]], "Ta": [[8.069, 10.157, 6.444], [6.568, 2.929, 6.63], [8.88, 3.648, 9.506], [9.284, 3.272, 4.161], [3.12, 3.828, 5.292], [7.315, 5.263, 1.96], [6.354, 7.533, 4.71]]}}, "structure_relaxed_by_dft": {"cubic_cell_side_angstrom": 10.62, "positions_angstrom": {"N": [[9.171, 1.688, 9.883], [5.593, 8.537, 3.133], [8.515, 1.705, 3.152]], "O": [[5.25, 1.686, 7.466], [3.306, 6.933, 8.03], [2.168, 5.932, 10.226], [4.96, 3.647, 5.745], [8.873, 4.634, 2.863], [0.926, 7.852, 9.072], [0.283, 10.248, 9.972], [1.965, 3.422, 6.785], [7.707, 8.399, 5.645], [7.456, 1.308, 6.132], [0.464, 4.042, 3.817], [7.756, 4.52, 0.241], [2.849, 5.7, 5.811], [2.976, 4.545, 3.525], [5.085, 7.033, 5.992], [9.491, 8.121, 0.021], [6.292, 9.858, 7.187], [9.135, 10.32, 4.854], [6.97, 1.683, 0.88], [9.126, 9.561, 2.377], [1.533, 10.571, 5.447], [1.771, 3.495, 9.361], [7.363, 3.617, 8.171], [0.744, 1.429, 8.118], [6.967, 0.82, 9.06], [7.932, 3.709, 5.421], [5.901, 0.785, 3.095], [3.109, 8.507, 10.083], [4.688, 10.309, 9.327], [7.83, 7.234, 1.666], [5.416, 8.178, 0.409], [9.313, 10.372, 7.846], [10.41, 2.112, 5.287], [6.518, 3.5, 2.605], [3.408, 7.473, 2.037], [3.728, 10.217, 4.036], [2.403, 2.199, 4.533], [10.298, 4.655, 10.356], [5.499, 5.942, 1.809], [6.977, 6.051, 3.98], [1.66, 8.616, 3.651], [1.137, 8.488, 1.115], [2.928, 8.432, 5.918], [4.239, 10.211, 1.369], [1.618, 4.03, 1.347], [1.14, 6.286, 2.588], [7.715, 9.865, 0.351], [10.102, 3.654, 8.01], [0.384, 0.706, 3.255]], "Si": [[9.438, 0.219, 3.336], [2.474, 9.453, 4.758], [1.062, 1.296, 4.652], [7.745, 0.778, 10.442], [4.375, 9.353, 10.587], [1.008, 3.033, 8.003], [10.221, 0.637, 8.924], [1.308, 4.566, 10.479], [5.688, 0.326, 8.236], [0.337, 8.677, 10.346], [3.509, 7.018, 6.431], [5.016, 7.464, 1.831], [8.473, 8.635, 1.168], [1.84, 7.711, 2.332], [1.521, 4.726, 2.807], [6.921, 1.939, 2.477], [4.875, 10.142, 2.892], [2.419, 7.261, 9.325]], "Ta": [[8.09, 10.174, 6.42], [6.556, 2.913, 6.629], [8.877, 3.641, 9.513], [9.279, 3.282, 4.171], [3.114, 3.848, 5.292], [7.309, 5.246, 1.975], [6.354, 7.549, 4.696]]}}, "run_times": ["a learned potential's quench at 7 K/ps in LAMMPS, 4 melts to a run, 4 runs (399 atoms): 3,501 to 4,663 s each on 4 vCPUs (AMD EPYC).", "a learned potential's quench of 6 small cells in LAMMPS (80 atoms): 245 s on 4 vCPUs (AMD EPYC).", "r²SCAN relaxation, 6 runs (77 to 81 atoms): 41 to 98 s each on 16 vCPUs (AMD EPYC, Intel Xeon).", "r²SCAN single point, 6 runs (77 to 81 atoms): 6 to 21 s each on 16 vCPUs (AMD EPYC, Intel Xeon).", "HSE06 single point, 6 runs (77 to 81 atoms): 13 to 24 s each on 16 vCPUs (AMD EPYC)."]}